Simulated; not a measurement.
{"material": "P4/nmm BaHCl(101) on Pm-3m KTaO₃(110)", "family": "junctions of semiconductors and insulators", "design": {"substrate": "KTaO3", "film": "BaHCl", "fit": 1}, "method": "One abrupt interface between two stoichiometric slabs in vacuum, at 0 K, with the film strained to the substrate. Indices are on the axes of each space group's standard setting. Each crystal was relaxed beforehand in r²SCAN+rVV10 in VASP. The learned potential PET-MAD ranked its faces and endings, and with D3 chose the arrangement, and but for magnetic metals and some other magnets set the film's thinning and inner displacements and each slab's far face, which DFT holds as they are. r²SCAN+rVV10 in our DFT code (PAW, 480 eV, dipole correction) relaxed up to 6 Å on each side of the interface, and the same atoms of each slab alone, for up to three pairs of endings. The values are those of the pair with the highest work of separation less the cost of its two cuts, which is the potential's less what the bare slabs gain in DFT. Band edges are those of the unstrained bulk crystals in HSE06, plus any spin–orbit shift from r²SCAN in VASP, lined up by the atoms' potentials in each slab's middle, and followed to the interface along any field there.", "check_against_measurements": {"summary": "The valence offsets were compared with published measurements on 103 pairs, whatever face was measured, and the conduction offsets on 40, many of them derived from measured gaps. They were 0.91 and 0.93 eV off (root mean square). Half of the valence offsets were within 0.38 eV, but 19 missed by over 1 eV, and the worst by 3.9 eV. Sorted afterwards, those with a face that is said to be made neutral by a partly filled plane, or with a warning of a field, did no better than predicting no change, and those with a gap of over 6 eV were about 1.2 eV off. The work and the dipole are unchecked. About a fifth of the library was added after this comparison: most of its magnets, ordered alloys and semimetals, every crystal of over 24 atoms, and those with Pr, Nd or a noble gas.", "properties": {"valence offset": {"bar": "missed, with a mean error in a change of 0.92 eV, against a bar of 0.35 and 1.76 for predicting no change", "least_change_taken_as_resolved": "0.95 eV"}, "conduction offset": {"bar": "missed, with a mean error in a change of 0.70 eV, against a bar of 0.35 and 1.42 for predicting no change", "least_change_taken_as_resolved": "0.95 eV"}}}, "warnings": ["Nothing tests how far the two crystals would react in time, or whether this interface could be grown. Other faces, endings or oxygen contents can give very different values."], "caution": "Some of these results are doubtful; see the notes after them.", "substrate": {"formula": "KTaO3", "space_group": "Pm-3m", "lattice_lengths_A": [3.982, 3.982, 3.982], "face": "(110)", "cells_in_the_ending": 1, "outer_planes_before_relaxing": "O, KTaO at 1.4 Å, O₂ at 2.8 Å (the cut goes through a plane of O₂, and leaves it partly filled, with O)", "on_the_relaxed_bare_face": "each element's outermost atom lies at a depth of 0.0 Å for O, 0.7 Å for K and 1.4 Å for Ta", "hse06_gap_eV": 3.43, "r2scan_rvv10_gap_without_spin_orbit_coupling_eV": 2.63, "spin_orbit_coupling_included": true, "bare_ionisation_energy_eV": 7.61, "bare_electron_affinity_eV": 4.18}, "film": {"formula": "BaHCl", "space_group": "P4/nmm", "lattice_lengths_A": [4.369, 4.369, 7.188], "face": "(101)", "cells_in_the_ending": 1, "outer_planes_before_relaxing": "Cl, H at 0.6 Å, Ba at 1.3 Å, Ba at 1.7 Å", "on_the_relaxed_bare_face": "each element's outermost atom lies at a depth of 0.0 Å for Cl, 0.4 Å for H and 1.1 Å for Ba", "note": "The lattice lengths are the unstrained crystal's, and the bare levels the strained film's.", "hse06_gap_eV": 4.43, "r2scan_rvv10_gap_without_spin_orbit_coupling_eV": 3.65, "spin_orbit_coupling_included": true, "bare_ionisation_energy_eV": 6.6, "bare_electron_affinity_eV": 2.17}, "fit": "3 cells of BaHCl(101) on 5 of KTaO₃(110), with [1-1-1] along [1-1-2], in 112.1 Å² and 265 atoms; the film is strained by +3.3% and −1.5% in the plane and −0.5% along its normal", "values": {"valence_offset_eV": 0.85, "conduction_offset_eV": 1.86, "work_of_separation_J_per_m2": 1.18, "shortest_distance_across_A": 1.87, "interface_dipole_eV": -0.16, "alignment": "staggered (type II), with the lower conduction edge in KTaO₃ and the higher valence edge in BaHCl"}, "standard_errors": {}, "definitions": {"valence_offset_eV": "The film's valence edge less the substrate's.", "conduction_offset_eV": "The film's conduction edge less the substrate's.", "work_of_separation_J_per_m2": "The energy to part the interface into two relaxed slabs, with the film still strained.", "shortest_distance_across_A": "The shortest distance between an atom of the substrate and one of the film.", "interface_dipole_eV": "How far joining raises the film's levels against the substrate's, from where a common vacuum level puts them."}, "search": ["the learned potential PET-MAD, with D3's dispersion, relaxed 32 placings, and has a work of separation of 1.18 J/m² for this one", "KTaO₃ ends, before relaxing and in one cell of its face, in O, KTaO at 1.4 Å, O₂ at 2.8 Å (the cut goes through a plane of O₂, and leaves it partly filled, with O)", "BaHCl ends, before relaxing and in one cell of its face, in Cl, H at 0.6 Å, Ba at 1.3 Å, Ba at 1.7 Å"], "other_endings": [], "bonding": "shortest distance across 1.87 Å (H–Ta, the film's atom first); contacts within 1.17 times their covalent radii and 0.7 Å of both atoms' shortest: H–Ta 1.8 per nm² at 1.87–1.95 Å, Ba–O 10.7 per nm² at 2.57–3.12 Å, Cl–Ta 2.7 per nm² at 2.61–2.70 Å, H–K 0.9 per nm² at 2.62 Å, Cl–K 5.4 per nm² at 2.90–3.11 Å", "structure": {"cell_A": [[-7.964, 5.631, 0.0], [-3.982, -11.263, 0.0], [0.0, 0.0, 51.2]], "symbols": "O K Ta O O O K Ta O O O K Ta O O O K Ta O O O K Ta O O O K Ta O O O K Ta O O O K Ta O O O K Ta O O O K Ta O O O K Ta O O O K Ta O O O K Ta O O O K Ta O O O K Ta O O O K Ta O O O K Ta O O O K Ta O O O K Ta O O O K Ta O O O K Ta O O O K Ta O O O K Ta O O O K Ta O O O K Ta O O O K Ta O O O K Ta O O O K Ta O O O K Ta O O O K Ta O O O K Ta O O O K Ta O O O K Ta O O O K Ta O O O K Ta O O Cl H Ba Ba H Cl Cl H Ba Ba H Cl Cl H Ba Ba H Cl Cl H Ba Ba H Cl Cl H Ba Ba H Cl Cl H Ba Ba H Cl Cl H Ba Ba H Cl Cl H Ba Ba H Cl Cl H Ba Ba H Cl Cl H Ba Ba H Cl Cl H Ba Ba H Cl Cl H Ba Ba H Cl Cl H Ba Ba H Cl Cl H Ba Ba H Cl Cl H Ba Ba H Cl", "substrate_atoms": 175, "positions_from_the_learned_potential_A": [[-5.97, -1.66, 6.69], [-7.97, -5.71, 7.46], [-5.98, -2.73, 8.12], [-7.96, -3.05, 8.04], [-5.97, -4.5, 9.24], [-5.98, -1.54, 9.53], [-7.97, -2.81, 10.87], [-5.97, -5.58, 10.81], [-7.96, -5.64, 10.85], [-5.97, -1.41, 12.23], [-5.97, -4.22, 12.23], [-7.96, -5.63, 13.64], [-5.97, -2.82, 13.64], [-7.96, -2.82, 13.64], [-5.97, -4.22, 15.04], [-5.97, -1.41, 15.04], [-7.96, -2.82, 16.45], [-5.97, -5.63, 16.45], [-7.96, -5.63, 16.45], [-5.97, -1.41, 17.86], [-5.97, -4.22, 17.86], [-7.96, -5.63, 19.27], [-5.97, -2.82, 19.27], [-7.96, -2.82, 19.27], [-5.96, -4.24, 20.69], [-5.98, -1.44, 20.71], [-7.99, -2.82, 22.08], [-5.97, -5.64, 22.01], [-7.93, -5.64, 22.1], [-5.96, -1.39, 23.55], [-5.97, -4.28, 23.52], [-7.99, -5.66, 24.84], [-5.98, -2.97, 24.86], [-7.97, -2.82, 24.86], [-6.06, -4.05, 26.37], [-5.97, 3.97, 6.69], [-7.97, -0.08, 7.46], [-5.98, 2.9, 8.12], [-7.96, 2.58, 8.04], [-5.97, 1.14, 9.24], [-5.98, 4.09, 9.53], [-7.97, 2.82, 10.87], [-5.97, 0.05, 10.81], [-7.96, -0.01, 10.85], [-5.97, 4.22, 12.23], [-5.97, 1.41, 12.23], [-7.96, -0.0, 13.64], [-5.97, 2.82, 13.64], [-7.96, 2.82, 13.64], [-5.97, 1.41, 15.04], [-5.97, 4.22, 15.04], [-7.96, 2.82, 16.45], [-5.97, -0.0, 16.45], [-7.96, -0.0, 16.45], [-5.97, 4.22, 17.86], [-5.97, 1.41, 17.86], [-7.96, -0.0, 19.27], [-5.97, 2.82, 19.27], [-7.96, 2.82, 19.27], [-5.98, 1.39, 20.7], [-9.94, -7.04, 20.68], [-7.95, 2.82, 22.09], [-5.98, -0.04, 22.1], [-7.98, -0.04, 22.11], [-9.93, -7.05, 23.47], [-6.02, 1.34, 23.56], [-7.96, 0.03, 24.9], [-5.92, 2.75, 24.92], [-7.96, 2.88, 24.94], [-6.08, 1.91, 26.58], [-1.99, -1.66, 6.69], [-3.98, -5.71, 7.46], [-2.0, -2.73, 8.12], [-3.98, -3.05, 8.04], [-1.99, -4.5, 9.24], [-1.99, -1.54, 9.53], [-3.98, -2.81, 10.87], [-1.99, -5.58, 10.81], [-3.98, -5.64, 10.85], [-1.99, -1.41, 12.23], [-1.99, -4.22, 12.23], [-3.98, -5.63, 13.64], [-1.99, -2.82, 13.64], [-3.98, -2.82, 13.64], [-1.99, -4.22, 15.04], [-1.99, -1.41, 15.04], [-3.98, -2.82, 16.45], [-9.96, -0.0, 16.45], [-3.98, -5.63, 16.45], [-1.99, -1.41, 17.86], [-1.99, -4.22, 17.86], [-3.98, -5.63, 19.27], [-1.99, -2.82, 19.27], [-3.98, -2.82, 19.27], [-2.0, -4.23, 20.7], [-2.0, -1.43, 20.71], [-3.96, -2.81, 22.11], [-2.0, -5.59, 22.08], [-3.99, -5.64, 22.11], [-2.01, -1.41, 23.57], [-1.98, -4.29, 23.55], [-4.01, -5.64, 25.13], [-1.96, -2.78, 24.94], [-3.99, -2.9, 24.95], [-2.05, -1.92, 26.59], [-5.97, -7.29, 6.69], [-3.98, -0.08, 7.46], [-5.98, -8.36, 8.12], [-3.98, 2.58, 8.04], [-1.99, 1.14, 9.24], [-5.98, -7.17, 9.53], [-7.97, -8.44, 10.87], [-1.99, 0.05, 10.81], [-3.98, -0.01, 10.85], [-5.97, -7.04, 12.23], [-1.99, 1.41, 12.23], [-3.98, -0.0, 13.64], [-5.97, -8.45, 13.64], [-3.98, 2.82, 13.64], [-1.99, 1.41, 15.04], [-5.97, -7.04, 15.04], [-3.98, 2.82, 16.45], [-1.99, -0.0, 16.45], [-3.98, -0.0, 16.45], [-5.97, -7.04, 17.86], [-1.99, 1.41, 17.86], [-3.98, -0.0, 19.27], [-5.97, -8.45, 19.27], [-3.98, 2.82, 19.27], [-5.97, -9.85, 20.7], [-5.96, -7.05, 20.69], [-4.0, 2.8, 22.08], [-2.0, 0.03, 22.09], [-3.99, -0.01, 22.1], [-5.95, -7.05, 23.5], [-1.98, 1.35, 23.53], [-3.92, -0.04, 24.87], [-5.95, -8.33, 24.89], [-3.97, 2.71, 24.88], [-6.12, -7.18, 26.32], [-9.95, -1.66, 6.69], [-7.97, 5.55, 7.46], [-9.96, -2.73, 8.12], [-3.98, -8.68, 8.04], [-9.95, -4.5, 9.24], [-9.96, -1.54, 9.53], [-3.98, -8.44, 10.87], [-9.96, -5.58, 10.81], [-7.96, 5.62, 10.85], [-9.96, -1.41, 12.23], [-9.96, -4.22, 12.23], [0.0, 0.0, 13.64], [-9.96, -2.82, 13.64], [-3.98, -8.45, 13.64], [-9.96, -4.22, 15.04], [-9.96, -1.41, 15.04], [-3.98, -8.45, 16.45], [-9.96, -5.63, 16.45], [0.0, 0.0, 16.45], [-9.96, -1.41, 17.86], [-9.96, -4.22, 17.86], [0.0, 0.0, 19.27], [-9.96, -2.82, 19.27], [-3.98, -8.45, 19.27], [-9.95, -4.22, 20.69], [-9.96, -1.42, 20.71], [-3.95, -8.46, 22.1], [-9.96, -5.63, 22.12], [-7.97, 5.61, 22.08], [-10.0, -1.4, 23.55], [-9.95, -4.28, 23.57], [-11.9, -5.62, 24.79], [-9.93, -2.66, 24.93], [-3.98, -8.49, 24.99], [-9.89, -1.54, 26.41], [-4.81, -1.89, 44.51], [-6.35, 1.16, 44.13], [-3.72, 0.82, 43.41], [-3.44, -4.23, 42.96], [-4.87, 3.07, 42.33], [-2.38, -1.56, 41.59], [-5.88, 0.21, 40.97], [-3.39, -4.41, 40.36], [-4.81, 2.9, 39.59], [-4.5, -2.22, 39.29], [-1.93, -2.43, 38.5], [-3.45, 0.49, 37.94], [-6.93, 2.23, 37.21], [-4.46, -2.36, 36.65], [-1.89, -2.57, 35.86], [-5.57, -0.19, 35.57], [-3.01, -0.4, 34.79], [-4.52, 2.52, 34.23], [-4.02, -3.26, 33.49], [-5.53, -0.33, 32.93], [-2.97, -0.54, 32.15], [-6.68, 1.82, 31.8], [-4.12, 1.62, 31.11], [-1.64, -2.99, 30.37], [-5.11, -1.13, 29.96], [-6.88, 1.67, 29.22], [-4.33, 1.59, 28.47], [-3.86, -3.37, 27.99], [-1.9, -4.33, 26.19], [-1.86, 1.09, 26.76], [-8.79, -3.77, 44.51], [-2.37, -6.35, 44.13], [-7.7, -1.05, 43.41], [-7.42, -6.11, 42.96], [-8.85, 1.19, 42.33], [-6.36, -3.44, 41.59], [-9.86, -1.66, 40.97], [-7.37, -6.28, 40.36], [-8.79, 1.03, 39.59], [-8.48, -4.1, 39.29], [-5.92, -4.31, 38.5], [-7.43, -1.38, 37.94], [-2.94, -5.28, 37.21], [-8.44, -4.23, 36.65], [-5.87, -4.44, 35.86], [-9.55, -2.07, 35.57], [-6.99, -2.28, 34.79], [-8.51, 0.64, 34.23], [-8.0, -5.13, 33.49], [-9.51, -2.21, 32.93], [-6.95, -2.42, 32.15], [-2.68, -5.68, 31.8], [-8.11, -0.26, 31.06], [-5.55, -4.78, 30.65], [-8.93, -3.13, 29.84], [-2.65, -5.8, 29.27], [-8.31, -0.42, 28.41], [-7.17, -5.51, 28.12], [-4.67, -5.64, 27.83], [-5.83, -1.12, 26.76], [-0.83, -0.02, 44.51], [-6.35, -8.23, 44.13], [-3.72, -8.56, 43.41], [-7.42, 3.28, 42.96], [-4.87, -6.31, 42.33], [-10.34, -5.31, 41.59], [-5.88, -9.17, 40.97], [-7.37, 3.1, 40.36], [-4.81, -6.48, 39.59], [-0.52, -0.34, 39.29], [-9.9, -6.18, 38.5], [-3.45, -8.89, 37.94], [-6.93, -7.16, 37.21], [-0.48, -0.48, 36.65], [-9.86, -6.32, 35.86], [-5.57, -9.58, 35.57], [-10.97, -4.16, 34.79], [-4.52, -6.87, 34.23], [-8.0, 4.25, 33.49], [-5.53, -9.72, 32.93], [-10.93, -4.3, 32.15], [-6.6, -7.59, 31.79], [-4.06, -7.8, 31.07], [-9.47, -6.88, 30.2], [-0.99, 0.52, 29.92], [-6.58, -7.8, 29.22], [-3.99, -7.94, 28.22], [-7.76, 3.83, 27.85], [-9.9, -6.98, 25.98], [-10.03, -4.53, 26.92]], "relaxed_positions_A": [[-5.97, -1.66, 6.69], [-7.97, -5.71, 7.46], [-5.98, -2.73, 8.12], [-7.96, -3.05, 8.04], [-5.97, -4.5, 9.24], [-5.98, -1.54, 9.53], [-7.97, -2.81, 10.87], [-5.97, -5.58, 10.81], [-7.96, -5.64, 10.85], [-5.97, -1.41, 12.23], [-5.97, -4.22, 12.23], [-7.96, -5.63, 13.64], [-5.97, -2.82, 13.64], [-7.96, -2.82, 13.64], [-5.97, -4.22, 15.04], [-5.97, -1.41, 15.04], [-7.96, -2.82, 16.45], [-5.97, -5.63, 16.45], [-7.96, -5.63, 16.45], [-5.97, -1.41, 17.86], [-5.97, -4.22, 17.86], [-7.96, -5.63, 19.27], [-5.97, -2.82, 19.27], [-7.96, -2.82, 19.27], [-5.96, -4.24, 20.68], [-5.98, -1.44, 20.69], [-7.99, -2.82, 22.07], [-5.96, -5.64, 22.01], [-7.93, -5.64, 22.08], [-5.96, -1.39, 23.53], [-5.97, -4.27, 23.49], [-7.99, -5.66, 24.83], [-5.98, -2.97, 24.86], [-7.97, -2.81, 24.85], [-6.06, -4.05, 26.34], [-5.97, 3.97, 6.69], [-7.97, -0.08, 7.46], [-5.98, 2.9, 8.12], [-7.96, 2.58, 8.04], [-5.97, 1.14, 9.24], [-5.98, 4.09, 9.53], [-7.97, 2.82, 10.87], [-5.97, 0.05, 10.81], [-7.96, -0.01, 10.85], [-5.97, 4.22, 12.23], [-5.97, 1.41, 12.23], [-7.96, 0.0, 13.64], [-5.97, 2.82, 13.64], [-7.96, 2.82, 13.64], [-5.97, 1.41, 15.04], [-5.97, 4.22, 15.04], [-7.96, 2.82, 16.45], [-5.97, 0.0, 16.45], [-7.96, 0.0, 16.45], [-5.97, 4.22, 17.86], [-5.97, 1.41, 17.86], [-7.96, 0.0, 19.27], [-5.97, 2.82, 19.27], [-7.96, 2.82, 19.27], [-5.98, 1.39, 20.68], [-9.94, -7.04, 20.66], [-7.95, 2.82, 22.09], [-5.97, -0.04, 22.1], [-7.98, -0.04, 22.09], [-9.94, -7.05, 23.45], [-6.03, 1.35, 23.52], [-7.97, 0.03, 24.89], [-5.92, 2.73, 24.93], [-7.97, 2.88, 24.95], [-6.06, 1.88, 26.55], [-1.99, -1.66, 6.69], [-3.98, -5.71, 7.46], [-2.0, -2.73, 8.12], [-3.98, -3.05, 8.04], [-1.99, -4.5, 9.24], [-1.99, -1.54, 9.53], [-3.98, -2.81, 10.87], [-1.99, -5.58, 10.81], [-3.98, -5.64, 10.85], [-1.99, -1.41, 12.23], [-1.99, -4.22, 12.23], [-3.98, -5.63, 13.64], [-1.99, -2.82, 13.64], [-3.98, -2.82, 13.64], [-1.99, -4.22, 15.04], [-1.99, -1.41, 15.04], [-3.98, -2.82, 16.45], [-9.96, 0.0, 16.45], [-3.98, -5.63, 16.45], [-1.99, -1.41, 17.86], [-1.99, -4.22, 17.86], [-3.98, -5.63, 19.27], [-1.99, -2.82, 19.27], [-3.98, -2.82, 19.27], [-2.0, -4.23, 20.68], [-2.0, -1.43, 20.69], [-3.96, -2.81, 22.1], [-1.99, -5.58, 22.08], [-3.99, -5.64, 22.09], [-2.01, -1.4, 23.54], [-1.98, -4.27, 23.51], [-4.0, -5.64, 25.14], [-1.96, -2.77, 24.95], [-3.99, -2.89, 24.95], [-2.05, -1.9, 26.58], [-5.97, -7.29, 6.69], [-3.98, -0.08, 7.46], [-5.98, -8.36, 8.12], [-3.98, 2.58, 8.04], [-1.99, 1.14, 9.24], [-5.98, -7.17, 9.53], [-7.97, -8.44, 10.87], [-1.99, 0.05, 10.81], [-3.98, -0.01, 10.85], [-5.97, -7.04, 12.23], [-1.99, 1.41, 12.23], [-3.98, 0.0, 13.64], [-5.97, -8.45, 13.64], [-3.98, 2.82, 13.64], [-1.99, 1.41, 15.04], [-5.97, -7.04, 15.04], [-3.98, 2.82, 16.45], [-1.99, 0.0, 16.45], [-3.98, 0.0, 16.45], [-5.97, -7.04, 17.86], [-1.99, 1.41, 17.86], [-3.98, 0.0, 19.27], [-5.97, -8.45, 19.27], [-3.98, 2.82, 19.27], [-5.98, -9.85, 20.68], [-5.97, -7.05, 20.68], [-4.01, 2.8, 22.07], [-1.99, 0.03, 22.1], [-3.99, -0.01, 22.08], [-5.95, -7.05, 23.48], [-1.99, 1.35, 23.51], [-3.93, -0.04, 24.86], [-5.95, -8.32, 24.89], [-3.98, 2.72, 24.87], [-6.13, -7.18, 26.3], [-9.95, -1.66, 6.69], [-7.97, 5.55, 7.46], [-9.96, -2.73, 8.12], [-3.98, -8.68, 8.04], [-9.95, -4.5, 9.24], [-9.96, -1.54, 9.53], [-3.98, -8.44, 10.87], [-9.96, -5.58, 10.81], [-7.96, 5.62, 10.85], [-9.96, -1.41, 12.23], [-9.96, -4.22, 12.23], [0.0, 0.0, 13.64], [-9.96, -2.82, 13.64], [-3.98, -8.45, 13.64], [-9.96, -4.22, 15.04], [-9.96, -1.41, 15.04], [-3.98, -8.45, 16.45], [-9.96, -5.63, 16.45], [0.0, 0.0, 16.45], [-9.96, -1.41, 17.86], [-9.96, -4.22, 17.86], [0.0, 0.0, 19.27], [-9.96, -2.82, 19.27], [-3.98, -8.45, 19.27], [-9.95, -4.22, 20.67], [-9.97, -1.41, 20.68], [-3.95, -8.46, 22.09], [-9.95, -5.63, 22.12], [-7.97, 5.62, 22.07], [-10.0, -1.4, 23.52], [-9.95, -4.27, 23.54], [-11.89, -5.63, 24.79], [-9.93, -2.66, 24.92], [-3.98, -8.48, 24.97], [-9.9, -1.52, 26.38], [-4.8, -1.88, 44.51], [-6.34, 1.17, 44.13], [-3.7, 0.84, 43.41], [-3.43, -4.21, 42.97], [-4.86, 3.09, 42.33], [-2.36, -1.54, 41.6], [-5.87, 0.23, 40.97], [-3.38, -4.39, 40.36], [-4.8, 2.92, 39.59], [-4.48, -2.2, 39.29], [-1.92, -2.41, 38.5], [-3.44, 0.51, 37.95], [-6.91, 2.24, 37.21], [-4.44, -2.34, 36.65], [-1.88, -2.55, 35.86], [-5.56, -0.18, 35.57], [-2.99, -0.39, 34.79], [-4.51, 2.54, 34.23], [-4.01, -3.24, 33.49], [-5.52, -0.32, 32.93], [-2.95, -0.53, 32.15], [-6.67, 1.84, 31.85], [-4.11, 1.64, 31.12], [-1.64, -2.97, 30.33], [-5.1, -1.13, 29.92], [-6.86, 1.7, 29.23], [-4.32, 1.6, 28.52], [-3.86, -3.38, 28.03], [-1.91, -4.31, 26.14], [-1.87, 1.1, 26.73], [-8.78, -3.76, 44.51], [-2.35, -6.34, 44.13], [-7.69, -1.04, 43.41], [-7.41, -6.09, 42.97], [-8.84, 1.21, 42.33], [-6.35, -3.42, 41.6], [-9.85, -1.65, 40.97], [-7.36, -6.27, 40.36], [-8.78, 1.04, 39.59], [-8.47, -4.08, 39.29], [-5.9, -4.29, 38.5], [-7.42, -1.37, 37.95], [-2.93, -5.27, 37.21], [-8.43, -4.22, 36.65], [-5.86, -4.43, 35.86], [-9.54, -2.05, 35.57], [-6.98, -2.26, 34.79], [-8.49, 0.66, 34.23], [-7.99, -5.12, 33.49], [-9.5, -2.19, 32.93], [-6.94, -2.4, 32.15], [-2.68, -5.66, 31.85], [-8.1, -0.23, 31.07], [-5.54, -4.77, 30.63], [-8.91, -3.13, 29.79], [-2.67, -5.77, 29.24], [-8.29, -0.39, 28.47], [-7.17, -5.52, 28.14], [-4.67, -5.64, 27.84], [-5.85, -1.14, 26.74], [-0.82, -0.0, 44.51], [-6.34, -8.21, 44.13], [-3.7, -8.55, 43.41], [-7.41, 3.29, 42.97], [-4.86, -6.3, 42.33], [-10.33, -5.3, 41.6], [-5.87, -9.16, 40.97], [-7.36, 3.12, 40.36], [-4.8, -6.47, 39.59], [-0.5, -0.33, 39.29], [-9.88, -6.17, 38.5], [-3.44, -8.88, 37.95], [-6.91, -7.14, 37.21], [-0.46, -0.46, 36.65], [-9.84, -6.31, 35.86], [-5.56, -9.56, 35.57], [-10.96, -4.14, 34.79], [-4.51, -6.85, 34.23], [-7.99, 4.27, 33.49], [-5.52, -9.7, 32.93], [-10.92, -4.28, 32.15], [-6.6, -7.56, 31.85], [-4.05, -7.77, 31.04], [-9.46, -6.85, 30.16], [-0.99, 0.53, 29.87], [-6.55, -7.8, 29.22], [-3.97, -7.93, 28.27], [-7.76, 3.85, 27.91], [-9.89, -7.0, 26.0], [-10.03, -4.51, 26.88]], "largest_force_eV_per_A": 0.045}, "notes_on_the_results": {"warnings": ["KTaO₃'s bare levels, and so the dipole, are those of its partly filled plane, and may be far from a real surface's. So may the line-up, where the crystals hardly bond.", "The joined cell has rearranged, moving an atom of O in KTaO₃ by 2.6 Å and an atom of Cl in BaHCl by 2.2 Å, and another search could end elsewhere.", "The crystals have begun to react or mix, and the values include that. These atoms have lost at least half of their shortest bonds to their own crystal, and are bonded to the other: 1 H of BaHCl (from Ba to Ta)."]}, "run_times": ["structure search with the learned potential PET-MAD and D3 (265 atoms): 925 s on 16 vCPUs (AMD EPYC).", "r²SCAN+rVV10 potentials and edges of a bulk crystal in our DFT code, 2 runs (5 to 6 atoms): 4 to 5 s each on 16 vCPUs (AMD EPYC).", "HSE06 band edges of a bulk crystal in our DFT code, 2 runs (5 to 6 atoms): 6 s each on 16 vCPUs (AMD EPYC).", "r²SCAN+rVV10 relaxation of a slab in our DFT code, 3 runs (90 to 265 atoms): 103 to 1,462 s each on 16 vCPUs (Intel Xeon).", "r²SCAN+rVV10 single point of a slab in our DFT code, 3 runs (90 to 265 atoms): 48 to 319 s each on 16 vCPUs (Intel Xeon)."]}